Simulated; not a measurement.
{"series": "Adsorption of HCl on H-ended Si", "what_changes": "the face", "about": "These values are gathered from the members' own records, and the series may have further members that aren't given here. A pair of members is compared in the methods that have both. The methods disagree on it if two put it in opposite orders, each by more than any stated margin, and it's otherwise too close to tell if one is within that margin. Signs are counted likewise. A percentage is null where the mean size is within the margin. Agreement between methods doesn't show that they're right.", "quantities": [{"quantity": "adsorption energy, in eV", "methods_and_checks": ["Plane-wave PAW DFT, with one adsorbate in a periodic slab's cell. A learned potential proposed the poses, r²SCAN+rVV10 relaxed the best, and the other functionals took its lowest structure, which they relaxed again on metals and left as it was elsewhere, so another form may be lower in them. Each value is for the lowest structure found in which the adsorbate stays whole, counted from the clean slab and the free adsorbate, and is negative for binding. A member that reacted in every start, or in effect in its lowest structure, is missing. Reactions weren't searched for and no barrier was calculated, so a member with no remark on a lower product may be only metastable too. Members can also differ in their cell, as each one's coverage shows, and unlike surfaces in their slab's thickness and in how fully they're ended."], "members": [{"member": "Si(100)-(2×1), with one H on each dimer atom", "note": "0.8 per nm²; no bond to the surface; its class is unchecked against measurements", "r²SCAN+rVV10": -0.17, "rev-vdW-DF2": -0.17, "RPBE-D3": -0.16, "HSE06-D3": -0.22, "ωB97M-V": -0.19}, {"member": "Si(110), with one H on each top Si atom", "note": "0.8 per nm²; no bond to the surface; its class is unchecked against measurements", "r²SCAN+rVV10": -0.14, "rev-vdW-DF2": -0.14, "RPBE-D3": -0.15, "HSE06-D3": -0.17, "ωB97M-V": -0.14}, {"member": "Si(111), with one H on each top Si atom", "note": "0.9 per nm²; no bond to the surface; its class is unchecked against measurements", "r²SCAN+rVV10": -0.12, "rev-vdW-DF2": -0.13, "RPBE-D3": -0.14, "HSE06-D3": -0.17, "ωB97M-V": -0.12}], "agreement": {"margin": 0.05, "all methods": {"on_each_member's_sign": {"agree": 3, "disagree": 0}, "on_each_pair's_order": {"agree": 0, "disagree": 0, "too_close_to_tell": 3}}, "rev-vdW-DF2 against r²SCAN+rVV10": {"on_each_member's_sign": {"agree": 3, "disagree": 0}, "on_each_pair's_order": {"agree": 0, "disagree": 0, "too_close_to_tell": 3}, "mean_difference": -0.00333, "mean_absolute_difference_as_percent_of_the_mean_size": 2.3, "mean_absolute_difference_in_changes_between_members_as_percent_of_their_mean_size": null}, "RPBE-D3 against r²SCAN+rVV10": {"on_each_member's_sign": {"agree": 3, "disagree": 0}, "on_each_pair's_order": {"agree": 0, "disagree": 0, "too_close_to_tell": 3}, "mean_difference": -0.00667, "mean_absolute_difference_as_percent_of_the_mean_size": 9.3, "mean_absolute_difference_in_changes_between_members_as_percent_of_their_mean_size": null}, "HSE06-D3 against r²SCAN+rVV10": {"on_each_member's_sign": {"agree": 3, "disagree": 0}, "on_each_pair's_order": {"agree": 0, "disagree": 0, "too_close_to_tell": 3}, "mean_difference": -0.0433, "mean_absolute_difference_as_percent_of_the_mean_size": 30.2, "mean_absolute_difference_in_changes_between_members_as_percent_of_their_mean_size": null}, "ωB97M-V against r²SCAN+rVV10": {"on_each_member's_sign": {"agree": 3, "disagree": 0}, "on_each_pair's_order": {"agree": 0, "disagree": 0, "too_close_to_tell": 3}, "mean_difference": -0.00667, "mean_absolute_difference_as_percent_of_the_mean_size": 4.7, "mean_absolute_difference_in_changes_between_members_as_percent_of_their_mean_size": null}}}]}